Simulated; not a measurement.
{"formula": "FrBaAs", "space_group": "Pnma", "property": "relaxed structure and formation energy", "method": {"name": "r²SCAN+rVV10", "program": "dft", "known_error": "On compounds with a large volume per atom in our tests, it missed measured formation enthalpies by 0.06 eV per atom and volumes by 1.7% on average."}, "notes": ["A learned potential took the relaxation's first steps, and DFT finished it. No distortion of lower symmetry was looked for, except any that an order of spins or orbitals brings, so the crystal may be unstable against one.", "The values with spin–orbit coupling rest on a further run, with no atom moved. All the others leave it out.", "The hull is built from a list of measured and predicted phases of these elements, in the same method. Most of those were relaxed by a learned potential and then loosely by DFT, which in a few left the potential's cell as it was.", "Our list of phases has no other structure of this formula, so none was compared.", "Nearly all the compounds of Fr from which the hull is built are copies of like elements' compounds, so a missing competing phase is likelier than usual.", "Francium has no stable isotope, so this crystal is radioactive.", "The gap in r²SCAN+rVV10 is typically 20 to 30% too narrow, by our tests."], "values": {"formation_energy_eV_per_atom": -0.987, "energy_above_hull_meV_per_atom": 0, "band_gap_eV": 1.28, "gap_is_direct": true, "least_direct_gap_eV": 1.28, "density_g_per_cm3": 5.85, "volume_Å3_per_atom": 41.17, "magnetic_order": "none", "formation_energy_with_spin_orbit_eV_per_atom": -0.994, "band_gap_with_spin_orbit_eV": 1.29, "least_direct_gap_with_spin_orbit_eV": 1.29, "dimensions_of_bonding": 3, "is_polar": false, "nearest_neighbours_Å": {"Ba–As": 3.27, "Fr–As": 3.76}, "neighbours": {"Fr": "5 As (1 at 3.76, 2 at 3.91 and 2 at 4.17 Å), 4 Ba (2 at 3.97, 1 at 4.12 and 1 at 4.13 Å) and 2 Fr at 4.17 Å [1 more As at 4.53 Å]", "Ba": "4 As (1 at 3.27, 1 at 3.28 and 2 at 3.31 Å) [BaAs₄, with angles of 98, 113 and 115°]", "As": "4 Ba (1 at 3.27, 1 at 3.28 and 2 at 3.31 Å) and 5 Fr (1 at 3.76, 2 at 3.91 and 2 at 4.17 Å)"}, "lowest_mixture_of_other_formulas": [{"formula": "Ba5As4", "space_group": "Cmce", "share_of_atoms": 0.6, "formation_energy_eV_per_atom": -1.375, "structure_is_by_analogy": true}, {"formula": "Fr3As", "space_group": "P6_3cm", "share_of_atoms": 0.267, "formation_energy_eV_per_atom": -0.389, "structure_is_by_analogy": true}, {"formula": "Fr", "share_of_atoms": 0.133}], "energy_above_that_mixture_meV_per_atom": -59}, "structure": {"cell": {"a": 9.473, "b": 5.574, "c": 9.356}, "sites": [["Fr", "4c", 0.0131, 0.25, 0.1652], ["Ba", "4c", 0.1538, 0.25, 0.5834], ["As", "4c", 0.3087, 0.25, 0.8969]], "relaxed_in": "r²SCAN+rVV10", "before_relaxation": {"source": "a guess, made by putting other elements into another crystal's structure, with its cell estimated from like compounds, by learned potentials and a fit to DFT's volumes", "space_group": "Pnma", "cell": {"a": 9.588, "b": 5.628, "c": 9.567}, "sites": [["Fr", "4c", 0.0133, 0.25, 0.1691], ["Ba", "4c", 0.1521, 0.25, 0.5854], ["As", "4c", 0.3034, 0.25, 0.901]]}}, "notes_on_the_results": {"notes": ["Through its 4 As, Ba shares edges with 2 Ba, and corners with 8 Ba (Ba–As–Ba 115 to 121°). That count leaves out Fr.", "The formation energy is relative to bcc Fr (a calculated form, as the solid has never been made), bcc Ba and grey As.", "The relaxed crystal is itself among the listed phases, one built by analogy with a form of CsBaAs.", "No moments survive from a start with parallel spins.", "The band gap is direct, at Γ."]}, "run_times": {"relaxation_and_ground_state": ["The learned potential PET-MAD, first guess at the structure, which DFT may not use (12 atoms): 11 s on 4 vCPUs (AMD EPYC).", "r²SCAN+rVV10 single point, 2 runs (12 atoms): 43 s (16 k-points) and 95 s (24 k-points, spin-polarised) on 4 vCPUs (Intel Xeon).", "r²SCAN+rVV10 relaxation, 2 runs (12 atoms): 35 s (90 k-points, 2 steps) and 91 s (24 k-points, 8 steps) on 16 vCPUs (Intel Xeon).", "r²SCAN+rVV10 single point with band energies (12 atoms, 24 k-points, bands at 35 k-points): 32 s on 16 vCPUs (Intel Xeon).", "r²SCAN+rVV10 single point with band energies (12 atoms, 24 k-points, bands at 4 k-points): 51 s on 4 vCPUs (Intel Xeon).", "r²SCAN+rVV10+SOC single point with band energies (12 atoms, 16 k-points, bands at 12 k-points): 2.6 min on 16 vCPUs (Intel Xeon).", "Together these used 97 vCPU-minutes."]}}